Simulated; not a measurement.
{"formula": "Zr2Pt3Si4", "space_group": "Cmce", "property": "plasma frequency and Fermi velocity", "method": {"name": "r²SCAN", "program": "The DFT code and BoltzTraP2 26.3.1", "known_error": "In our tests on 28 metals, its plasma frequencies missed the measured ones by 13% in the median and were mostly too high, most of all in the magnets Fe and FeSn, at 1.7 and 2.6 times the measured."}, "notes": ["BoltzTraP2 interpolated the bands from 910 irreducible k-points. The sums over the Fermi surface are at 300 K, without spin–orbit coupling. The plasma frequency is Drude's, unscreened. All electrons are taken to have one mean free path λ, which isn't calculated. Correlations that make electrons heavier are left out."], "values": {"plasma_frequency_eV": 2.67, "rms_fermi_velocity_1e5_m_per_s": 3.58, "resistivity_times_mean_free_path_1e-16_ohm_m2": 28.7, "lowest_plasma_frequency_eV": 1.75, "highest_plasma_frequency_eV": 3.21, "resistivity_times_mean_free_path_along_best_axis_1e-16_ohm_m2": 22.2, "resistivity_times_mean_free_path_along_worst_axis_1e-16_ohm_m2": 64.8}, "structure": {"cell": {"a": 5.467, "b": 14.323, "c": 7.184}, "sites": [["Zr", "8f", 0, 0.098, 0.4055], ["Pt", "4a", 0, 0, 0], ["Pt", "8e", 0.25, 0.2711, 0.25], ["Si", "8e", 0.25, 0.439, 0.25], ["Si", "8f", 0, 0.1782, 0.028]], "relaxed_in": "r²SCAN", "starting_structure": "a guess, made by putting other elements into another crystal's structure, and relaxing or resizing it with learned potentials"}, "ground_state": {"method": "r²SCAN", "program": "dft", "energy_above_hull_meV_per_atom": 79, "magnetic_order": "none"}, "notes_on_the_results": {"notes": ["The plasma frequency is 3.21 eV along c, 2.83 along a and 1.75 along b, with a root mean square of 2.67. On their own k-mesh, these sums have 0.33 states per eV and atom at the Fermi level.", "The resistivity times λ is 22.2 × 10⁻¹⁶ Ω m² along a, 22.6 along c and 64.8 along b, with a harmonic mean of 28.7."]}, "run_times": {"this_property": ["r²SCAN single point with band energies, 7 runs (18 atoms, 160 k-points): from 18 s (bands at 60 k-points) to 71 s (bands at 910 k-points) on 16 vCPUs (Intel Xeon), summing to 4.7 min.", "BoltzTraP2, band interpolation and Boltzmann transport, 4 runs (18 atoms, 6 bands): from 3 s (60 irreducible k-points) to 6 s (910 irreducible k-points) on 4 vCPUs (AMD EPYC), summing to 16 s.", "Together these used 77 vCPU-minutes."]}}